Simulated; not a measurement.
{"series": "Adsorption of the radicals CH3, NH2, OH and F on hydroxylated wurtzite ZnO(10-10), with 3.0 terminal OH, 3.0 bridging OH and 3.0 H₂O per nm²", "what_changes": "the element", "about": "These values are gathered from the members' own records, and the series may have further members that aren't given here. A pair of members is compared in the methods that have both. The methods disagree on it if two put it in opposite orders, each by more than any stated margin, and it's otherwise too close to tell if one is within that margin. Signs are counted likewise. A percentage is null where the mean size is within the margin. Agreement between methods doesn't show that they're right.", "quantities": [{"quantity": "adsorption energy, in eV", "methods_and_checks": ["Plane-wave PAW DFT, with one adsorbate in a periodic slab's cell. A learned potential proposed the poses, r²SCAN+rVV10 relaxed the best, and the other functionals took its lowest structure, which they relaxed again on metals and left as it was elsewhere, so another form may be lower in them. Each value is for the lowest structure found in which the adsorbate stays whole, counted from the clean slab and the free adsorbate, and is negative for binding. A member that reacted in every start, or in effect in its lowest structure, is missing. Reactions weren't searched for and no barrier was calculated, so a member with no remark on a lower product may be only metastable too. Members can also differ in their cell, as each one's coverage shows, and unlike surfaces in their slab's thickness and in how fully they're ended."], "members": [{"member": "NH2", "note": "0.7 per nm²; N bonded to the surface's Zn at 2.25 Å; its class is unchecked against measurements", "r²SCAN+rVV10": -0.53, "rev-vdW-DF2": -0.55, "RPBE-D3": -0.51, "HSE06-D3": -0.24, "ωB97M-V": -0.22}, {"member": "OH", "note": "0.7 per nm²; O bonded to the surface's Zn at 2.02 Å; the search also met a lower product of a reaction, at -0.92 eV in r²SCAN+rVV10; that product may have a partly filled band, so its energy may depend more than usual on the coverage; its class is unchecked against measurements; its own record has a doubt", "r²SCAN+rVV10": -0.89, "rev-vdW-DF2": -1.06, "RPBE-D3": -0.87, "HSE06-D3": -0.01}, {"member": "F", "note": "0.7 per nm²; F bonded to the surface's Zn at 1.99 Å; on a denser k-mesh than usual; this state may have a partly filled band, so its energy may depend more than usual on the coverage; its class is unchecked against measurements; its own record has a doubt", "r²SCAN+rVV10": -2.02, "rev-vdW-DF2": -2.23, "RPBE-D3": -1.92}], "agreement": {"margin": 0.05, "all methods": {"on_each_member's_sign": {"agree": 2, "disagree": 0, "too_close_to_tell": 1}, "on_each_pair's_order": {"agree": 2, "disagree": 1}}, "rev-vdW-DF2 against r²SCAN+rVV10": {"on_each_member's_sign": {"agree": 3, "disagree": 0}, "on_each_pair's_order": {"agree": 3, "disagree": 0}, "mean_difference": -0.133, "mean_absolute_difference_as_percent_of_the_mean_size": 11.6, "mean_absolute_difference_in_changes_between_members_as_percent_of_their_mean_size": 12.8}, "RPBE-D3 against r²SCAN+rVV10": {"on_each_member's_sign": {"agree": 3, "disagree": 0}, "on_each_pair's_order": {"agree": 3, "disagree": 0}, "mean_difference": 0.0467, "mean_absolute_difference_as_percent_of_the_mean_size": 4.1, "mean_absolute_difference_in_changes_between_members_as_percent_of_their_mean_size": 5.4}, "HSE06-D3 against r²SCAN+rVV10": {"on_each_member's_sign": {"agree": 1, "disagree": 0, "too_close_to_tell": 1}, "on_each_pair's_order": {"agree": 0, "disagree": 1}, "mean_difference": 0.585, "mean_absolute_difference_as_percent_of_the_mean_size": 82.4, "mean_absolute_difference_in_changes_between_members_as_percent_of_their_mean_size": 163.9}}}]}